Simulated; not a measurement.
{"reaction": "Ir(Me-amd)(CO)2 + O → Ir(CH3NC(CH3)NCH2)(CO)2 + OH", "what": "Abstraction in the gas: O takes H from C.", "abbreviations": {"Me-amd": "N,N'-dimethylacetamidinate, C4H9N2"}, "about": "One reaction of two uncharged molecules in the gas. The first is a precursor for atomic layer or chemical vapour deposition, a fragment of one or the product of its earlier exchanges, and the other a co-reactant, etchant, by-product or radical that it may meet. Such reactions run where doses overlap, and are only analogues of those on a surface. The reaction was listed by rule, so the same pair may react faster in another way, and its molecules may never have been made. Each is taken as a monomer, though some, such as BH3 and many of Al's, dimerise. Formulas show which atoms are joined, and no multiple bonds.", "method": {"program": "PySCF 2.15.1, in Gaussian basis sets with density fitting. Elements beyond Kr have scalar-relativistic core potentials, and lighter ones no relativity.", "search": "The learned potential OrbMol-v2 searched each molecule's shapes, conformers and spins. It sought the path from random guesses with the bonds half made, and by drawing the free molecules together, and followed each saddle down on both sides. Isomers of one complex are taken to interconvert freely.", "structures": "The lowest few forms of each molecule and the lowest path's saddles were relaxed in ωB97X-D3(BJ), in def2-TZVP with def2-SVP on C and H. So were that path's intermediates, and the reactants' complex and the deepest one where the potential binds them by over 34 kJ/mol, in one whole spin. That functional also gave the harmonic vibrations (by finite differences), the dipoles, the Mayer bond orders and the Hirshfeld charges, whose free atoms are spherical, spin-restricted Hartree–Fock ones.", "energies": "Single points on those structures in def2-TZVPD, with no counterpoise correction. ωB97M-V is the main method, and each molecule has the spin that is lowest in it. Open shells are unrestricted, and so is a singlet saddle, pair's complex or molecule with a partly filled d shell, where ωB97X-D3(BJ) finds that lower. Those states were tested for stability only in that functional, from which the others start. The d⁰ molecules of Cr, Ru and Os were tested too, unless a doubt says otherwise, but are taken as open shells only where all four functionals prefer that by 8 kJ/mol or more, since exact exchange favours it. Other singlet molecules are restricted and untested. r²SCAN has no exact exchange, and usually puts barriers too low. Spin–orbit coupling is left out, but for the levels of free O, OH and halogen atoms, which are from separate first-order PBE0 runs in our DFT code.", "thermal_terms": "Ideal gases at 1 bar, of rigid rotors with unscaled harmonic vibrations, each in one conformer. The entropy of modes under about 100 cm⁻¹ is damped by Grimme's formula. All the methods share these terms.", "rates": "Transition-state theory from the free reactants over each saddle, with Eckart's tunnelling. That is in series with their meeting, as hard spheres 5 Å across, and with the products' parting, by detailed balance with such a meeting (or for a single product, with its falling apart at kT/h). They're forward rates, in the limit of high pressure, with any complex in a steady state. An error of 10 kJ/mol changes one eightfold at 300 °C. The shared entropies' error can be tenfold too, and isn't in the spread."}, "known_errors": ["Against measurements on small molecules, ωB97M-V missed three of our five marks. Its reaction enthalpies are off by 7 kJ/mol on average (8%) in 27 cases with no transition metal, which passed, and by 20 (24%) in 14 with one, which missed. Its 16 rates of abstraction are off threefold on average, which passed. Its 12 other rates are off twentyfold, and their changes between like cases by 106%, which missed. The worst are its only two of transition metals: Ti(NMe2)4 with NH3 is ten million times too slow, for no known reason, and Fe(CO)4 with H2, which changes spin, 20,000 times too fast. Its 20 activation energies are off by 7 kJ/mol (42%), which missed. In that order CCSD(T), which lacks that Ti case, is off by 6%, 16%, elevenfold, eightfold and 21%. Four more cases have no calculated rate. Nearly all the rates are of silanes and germanes, and none is of Mo, W, Ru, Rh or Ir, nor of an exchange between centres, a silylation, an addition to an oxo or a transfer of O.", "In 47 random cases with a rate, most of them small, a separate search from other random starts gave one over ten times higher in 1 (2%), by 300,000 times, and over ten times lower in 2.", "DFT refines only the potential's lowest saddle for a stage, unless that fails. "], "molecules": {"Ir(Me-amd)(CO)2": {"spin": "singlet", "reacting_bonds": ["C–H 1.10 Å, order 0.95"], "charges_e": ["Ir +0.06", "C -0.07"], "dipole_D": 4.9, "symmetry_number": 1}, "O": {"spin": "triplet", "dipole_D": 0.0, "symmetry_number": 1}, "Ir(CH3NC(CH3)NCH2)(CO)2": {"search": "This form is from a further search, which started from a like molecule's form. It's 3 kJ/mol under the first search's in ωB97M-V, from which the path was sought.", "spin": "doublet", "charges_e": ["Ir +0.07"], "dipole_D": 4.16, "symmetry_number": 1}, "OH": {"spin": "doublet", "reacting_bonds": ["O–H 0.98 Å, order 0.99"], "charges_e": ["O -0.17"], "dipole_D": 1.75, "symmetry_number": 1}}, "reaction_enthalpy_at_298_K_kJ_mol": {"ωB97M-V": -68.9, "PW6B95-D3(BJ)": -75.4, "PBE0-D3(BJ)": -78.0, "r²SCAN-D4": -95.6, "range": "26.7 kJ/mol, 34% of their mean size", "signs": "agree"}, "of_which_zero_point_kJ_mol": -13.1, "reaction_entropy_at_298_K_J_mol_K": 15.2, "ωB97M-V_reaction_free_energy_at_1_bar_kJ_mol": {"100 °C": -75.1, "200 °C": -77.8, "300 °C": -80.7, "400 °C": -83.8}, "paths": [{"whole_spin": "triplet", "tries": 176, "path": "The lowest found. A lower one may exist.", "stages": [{"saddle_between": "the reactants' complex and the products' complex, by descents on the potential, whose saddle is like this one", "imaginary_mode_cm-1": "1910i", "enthalpy_over_the_free_reactants_at_298_K_kJ_mol": {"ωB97M-V": -53.7, "PW6B95-D3(BJ)": -57.9, "PBE0-D3(BJ)": -65.9, "r²SCAN-D4": -111.1, "range": "57.4 kJ/mol, 80% of their mean size", "signs": "agree"}, "of_which_zero_point_kJ_mol": -7.7, "entropy_at_298_K_J_mol_K": -148.9, "parting": ["C–H 1.30 Å, order 0.59"], "forming": ["O–H 1.26 Å, order 0.42"], "other_bonds_between_the_two": ["Ir–O 2.12 Å, order 0.71"], "charge_on_the_first_reactants_atoms_e": 0.34, "spin_on_them": 1.21, "structure_Å": "Ir 0.00 0.00 0.00; C -1.64 -1.72 2.29; H -1.38 -2.38 3.14; H -2.19 -2.31 1.55; H -2.30 -0.92 2.66; N -0.46 -1.15 1.67; C 0.68 -0.89 2.26; C 0.99 -1.08 3.72; H 2.07 -1.08 3.88; H 0.57 -2.02 4.09; H 0.54 -0.26 4.30; N 1.53 -0.33 1.36; C 2.15 0.90 1.74; H 1.14 1.70 1.61; H 2.50 0.96 2.79; H 2.91 1.23 1.02; C -1.65 0.15 -0.93; O -2.67 0.25 -1.43; C 0.93 0.80 -1.42; O 1.52 1.29 -2.27; O -0.05 1.76 1.19"}], "lowest_complexes_found": [{"what": "the products' complex", "enthalpy_over_the_free_reactants_at_298_K_kJ_mol": {"ωB97M-V": -181.3, "PW6B95-D3(BJ)": -179.7, "PBE0-D3(BJ)": -185.4, "r²SCAN-D4": -222.8, "range": "43.1 kJ/mol, 22% of their mean size", "signs": "agree"}, "entropy_at_298_K_J_mol_K": -125.1, "parting": ["C–H 4.32 Å, order 0.00"], "forming": ["O–H 0.96 Å, order 0.97"], "other_bonds_between_the_two": ["Ir–O 2.10 Å, order 0.74"], "charge_on_the_first_reactants_atoms_e": 0.4, "spin_on_them": 1.77}, {"what": "the reactants' complex", "enthalpy_over_the_free_reactants_at_298_K_kJ_mol": {"ωB97M-V": -113.4, "PW6B95-D3(BJ)": -108.9, "PBE0-D3(BJ)": -113.5, "r²SCAN-D4": -145.7, "range": "36.8 kJ/mol, 31% of their mean size", "signs": "agree"}, "entropy_at_298_K_J_mol_K": -130.1, "parting": ["C–H 1.10 Å, order 0.95"], "forming": ["O–H 3.11 Å, order 0.00"], "other_bonds_between_the_two": ["Ir–O 2.05 Å, order 0.78"], "charge_on_the_first_reactants_atoms_e": 0.3, "spin_on_them": 0.84}]}], "rates": {"°C": [100, 200, 300, 400], "log10_rate_constant_cm3_per_molecule_and_s": {"ωB97M-V": [-9.2, -9.2, -9.3, -9.5], "PW6B95-D3(BJ)": [-9.2, -9.2, -9.2, -9.4], "PBE0-D3(BJ)": [-9.2, -9.2, -9.2, -9.2], "r²SCAN-D4": [-9.2, -9.2, -9.2, -9.1], "range": [0.0, 0.0, 0.1, 0.4]}, "ωB97M-V_log10_chance_per_collision": [0.0, 0.0, -0.1, -0.4], "ωB97M-V_limited_at_300_°C_by": "the reactants' meeting, so this is only a ceiling, and the need to line up can make the real rate far lower", "ωB97M-V_tunnelling_factor_at_the_highest_saddle": [1.0, 1.0, 1.0, 1.0]}, "doubts": ["Some of these results are doubtful; see the notes after them."], "notes_on_the_results": {"doubts": ["Its highest saddle lies below the free reactants in electronic energy, where transition-state theory overstates the rate. No barrier was sought on the way into the complex before it."]}, "run_times": ["search over shapes, conformers and spins, with the learned potential OrbMol-v2, 3 runs (2 to 20 atoms): 9 to 117 s each on 4 vCPUs (AMD EPYC, Intel Xeon).", "ωB97X-D3(BJ) relaxations and vibrations, and single points in four functionals, in PySCF, 2 runs (19 to 20 atoms): 1,633 to 2,813 s each on 16 vCPUs (AMD EPYC).", "ωB97X-D3(BJ) relaxations and vibrations, and single points in four functionals, in PySCF, 2 runs (1 to 2 atoms): 5 to 7 s each on 4 vCPUs (AMD EPYC).", "ωB97X-D3(BJ) relaxations and vibrations, and single points in four functionals, in PySCF (19 atoms): 4,396 s on 8 vCPUs (AMD EPYC).", "search for a reaction's path, with the learned potential OrbMol-v2, 2 runs (21 atoms): 753 to 877 s each on 16 vCPUs (AMD EPYC).", "ωB97X-D3(BJ) saddle search and vibrations, and single points in four functionals, in PySCF (21 atoms): 2,569 s on 16 vCPUs (AMD EPYC).", "ωB97X-D3(BJ) relaxation of a complex, its vibrations, and single points in four functionals, in PySCF, 2 runs (21 atoms): 4,037 to 8,401 s each on 16 vCPUs (AMD EPYC)."]}